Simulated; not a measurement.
{"formula": "AgBi3O2(PO4)2", "space_group": "P1", "property": "band gap", "method": {"name": "HSE06, without phonons or spin–orbit coupling, but for the values that name the coupling", "program": "dft", "known_error": "In our tests on 56 compounds of Tl, Pb or Bi, HSE06 without spin–orbit coupling missed the measured gap by 0.5 eV on average, and was usually too wide."}, "notes": ["HSE06's band edges were sought on its k-mesh, at points where the ground state's bands lie at or near their edges, and where its own levels pointed to a narrower gap. So a place that symmetry doesn't fix is usually taken from those bands, and is only rough.", "The change that spin–orbit coupling makes to the gap is from HSE06 made self-consistent with it.", "In our tests on 16 gaps under 4 eV, HSE06 with the coupling was 0.2 eV narrower than measured on average, and it can be 1 eV narrower in an ionic crystal.", "Coordinates of k are in the reciprocal axes of the conventional cell."], "structure": {"cell": {"a": 5.673, "b": 6.636, "c": 6.885, "alpha": 105.64, "beta": 109.56, "gamma": 99.34}, "sites": [["Ag", "1a", 0, 0, 0], ["Bi", "1a", 0.18, 0.5857, 0.072], ["Bi", "1a", 0.4304, 0.1922, 0.7336], ["Bi", "1a", 0.7499, 0.4104, 0.327], ["P", "1a", 0.3911, 0.6506, 0.6555], ["P", "1a", 0.8098, 0.9665, 0.4295], ["O", "1a", 0.2112, 0.6411, 0.4251], ["O", "1a", 0.2132, 0.5123, 0.7303], ["O", "1a", 0.3527, 0.3189, 0.064], ["O", "1a", 0.5036, 0.8876, 0.8157], ["O", "1a", 0.5965, 0.0818, 0.4408], ["O", "1a", 0.6054, 0.5406, 0.6436], ["O", "1a", 0.6696, 0.7254, 0.2754], ["O", "1a", 0.8249, 0.3502, 0.0138], ["O", "1a", 0.9751, 0.0839, 0.3334], ["O", "1a", 0.9912, 0.9746, 0.6555]], "relaxed_in": "r²SCAN", "starting_structure": "a guess, made by putting other elements into another crystal's structure, and relaxing or resizing it with learned potentials"}, "values": {"band_gap_eV": 3.72, "gap_type": "indirect", "valence_top_at": "zone-boundary point k = (0.5, 0, −0.5)", "conduction_bottom_at": "near k = (0.01, 0.41, −0.28)", "least_direct_gap_eV": 3.89, "least_direct_gap_at": "zone-boundary point k = (0, 0.5, −0.5)", "band_gap_with_spin_orbit_eV": 3.23, "least_direct_gap_with_spin_orbit_eV": 3.44}, "ground_state": {"method": "r²SCAN", "program": "dft", "energy_above_hull_meV_per_atom": 5, "band_gap_eV": 2.65, "band_gap_with_spin_orbit_eV": 2.19, "magnetic_order": "none"}, "run_times": {"this_property": ["HSE06 single point with band energies, 2 runs (16 atoms, bands at 5 k-points): 33 s (18 k-points) and 43 s (48 k-points) on 16 vCPUs (AMD EPYC).", "HSE06+SOC single point with band energies (16 atoms, 18 k-points, bands at 5 k-points): 3.8 min on 16 vCPUs (AMD EPYC).", "Together these used 81 vCPU-minutes."]}}